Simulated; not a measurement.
{"series": "Adsorption of SF6 on monoclinic HfO₂(-111)", "what_changes": "how the surface is ended", "about": "These values are gathered from the members' own records, and the series may have further members that aren't given here. A pair of members is compared in the methods that have both. The methods disagree on it if two put it in opposite orders, each by more than any stated margin, and it's otherwise too close to tell if one is within that margin. Signs are counted likewise. A percentage is null where the mean size is within the margin. Agreement between methods doesn't show that they're right.", "quantities": [{"quantity": "adsorption energy, in eV", "methods_and_checks": ["Plane-wave PAW DFT, with one adsorbate in a periodic slab's cell. A learned potential proposed the poses, r²SCAN+rVV10 relaxed the best, and the other functionals took its lowest structure, which they relaxed again on metals and left as it was elsewhere, so another form may be lower in them. Each value is for the lowest structure found in which the adsorbate stays whole, counted from the clean slab and the free adsorbate, and is negative for binding. A member that reacted in every start, or in effect in its lowest structure, is missing. Reactions weren't searched for and no barrier was calculated, so a member with no remark on a lower product may be only metastable too. Members can also differ in their cell, as each one's coverage shows, and unlike surfaces in their slab's thickness and in how fully they're ended."], "members": [{"member": "bare monoclinic HfO₂(-111)", "note": "0.8 per nm²; F bonded to the surface's Hf at 2.63 Å; its class is unchecked against measurements", "r²SCAN+rVV10": -0.45, "rev-vdW-DF2": -0.28, "RPBE-D3": -0.21, "HSE06-D3": -0.39, "ωB97M-V": -0.44}, {"member": "chlorinated monoclinic HfO₂(-111), with 2.3 terminal Cl and 6.9 bridging Cl per nm²", "note": "0.8 per nm²; no bond to the surface; its class is unchecked against measurements", "r²SCAN+rVV10": -0.27, "rev-vdW-DF2": -0.2, "RPBE-D3": -0.2, "HSE06-D3": -0.27, "ωB97M-V": -0.27}, {"member": "fluorinated monoclinic HfO₂(-111), with 18.3 F per nm²", "note": "0.8 per nm²; no bond to the surface; counted from a metastable form of the clean slab; its class is unchecked against measurements", "r²SCAN+rVV10": -0.36, "rev-vdW-DF2": -0.2, "RPBE-D3": -0.14, "HSE06-D3": -0.29, "ωB97M-V": -0.34}, {"member": "hydroxylated monoclinic HfO₂(-111), with 2.3 terminal OH and 2.3 bridging OH per nm²", "note": "0.8 per nm²; F bonded to the surface's Hf at 2.59 Å; its class is unchecked against measurements", "r²SCAN+rVV10": -0.45, "rev-vdW-DF2": -0.29, "RPBE-D3": -0.23, "HSE06-D3": -0.4, "ωB97M-V": -0.44}, {"member": "hydroxylated monoclinic HfO₂(-111), with 2.3 terminal OH, 2.3 bridging OH and 2.3 H₂O per nm²", "note": "0.8 per nm²; F partly bonded to the surface's Hf at 2.90 Å; its class is unchecked against measurements", "r²SCAN+rVV10": -0.38, "rev-vdW-DF2": -0.23, "RPBE-D3": -0.22, "HSE06-D3": -0.33, "ωB97M-V": -0.36}], "agreement": {"margin": 0.05, "all methods": {"on_each_member's_sign": {"agree": 5, "disagree": 0}, "on_each_pair's_order": {"agree": 2, "disagree": 1, "too_close_to_tell": 7}}, "rev-vdW-DF2 against r²SCAN+rVV10": {"on_each_member's_sign": {"agree": 5, "disagree": 0}, "on_each_pair's_order": {"agree": 5, "disagree": 0, "too_close_to_tell": 5}, "mean_difference": 0.142, "mean_absolute_difference_as_percent_of_the_mean_size": 37.2, "mean_absolute_difference_in_changes_between_members_as_percent_of_their_mean_size": 46.7}, "RPBE-D3 against r²SCAN+rVV10": {"on_each_member's_sign": {"agree": 5, "disagree": 0}, "on_each_pair's_order": {"agree": 2, "disagree": 1, "too_close_to_tell": 7}, "mean_difference": 0.182, "mean_absolute_difference_as_percent_of_the_mean_size": 47.6, "mean_absolute_difference_in_changes_between_members_as_percent_of_their_mean_size": 88.9}, "HSE06-D3 against r²SCAN+rVV10": {"on_each_member's_sign": {"agree": 5, "disagree": 0}, "on_each_pair's_order": {"agree": 7, "disagree": 0, "too_close_to_tell": 3}, "mean_difference": 0.046, "mean_absolute_difference_as_percent_of_the_mean_size": 12.0, "mean_absolute_difference_in_changes_between_members_as_percent_of_their_mean_size": 33.3}, "ωB97M-V against r²SCAN+rVV10": {"on_each_member's_sign": {"agree": 5, "disagree": 0}, "on_each_pair's_order": {"agree": 8, "disagree": 0, "too_close_to_tell": 2}, "mean_difference": 0.012, "mean_absolute_difference_as_percent_of_the_mean_size": 3.1, "mean_absolute_difference_in_changes_between_members_as_percent_of_their_mean_size": 11.1}}}]}